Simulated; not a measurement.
{"formula": "Rb2Zn5P4", "space_group": "Cmcm", "property": "effective masses", "method": {"name": "r²SCAN without spin–orbit coupling or phonons, as the bare bands' conductivity masses, averaged over each edge's carriers at 300 K", "program": "The DFT code and BoltzTraP2 26.3.1", "known_error": "In our tests against HSE06 with spin–orbit coupling, r²SCAN's mean masses were 8% off for the electrons of 12 semiconductors and 13% off for the holes of nine, which were mostly too light."}, "notes": ["A carrier's mass is the harmonic mean over directions.", "The distance to the next band is the least at one k-point, among the states within 0.1 eV of the edge.", "Coordinates of k are in the reciprocal axes of the conventional cell."], "values": {"electron_mass_mₑ": 0.24, "electron_masses_by_direction_mₑ": {"along a": 0.2, "along c": 0.24, "along b": 0.28}, "electron_density_of_states_mass_mₑ": 0.36, "effective_density_of_conduction_states_at_300_K_per_cm3": 5.4e+18, "conduction_bottom_at": "near k = (1, 0.3, 0)", "distance_to_the_next_conduction_band_eV": 0.22, "hole_mass_mₑ": 0.58, "hole_masses_by_direction_mₑ": {"along a": 0.36, "along c": 0.72, "along b": 0.97}, "hole_density_of_states_mass_mₑ": 1.5, "effective_density_of_valence_states_at_300_K_per_cm3": 4.7e+19, "valence_top_at": "Γ", "distance_to_the_next_valence_band_eV": 0.0}, "structure": {"cell": {"a": 11.28, "b": 6.888, "c": 11.388}, "sites": [["Rb", "8e", 0.2162, 0, 0], ["Zn", "4c", 0, 0.0137, 0.25], ["Zn", "8f", 0, 0.3427, 0.6069], ["Zn", "8g", 0.1462, 0.3804, 0.25], ["P", "8f", 0, 0.285, 0.1008], ["P", "8g", 0.1543, 0.7581, 0.25]], "relaxed_in": "r²SCAN", "starting_structure": "a guess, made by putting other elements into another crystal's structure, and relaxing or resizing it with learned potentials"}, "ground_state": {"method": "r²SCAN", "program": "dft", "energy_above_hull_meV_per_atom": 7, "magnetic_order": "none"}, "notes_on_the_results": {"notes": ["The remaining notes are on the crystal's structure and ground state.", "At its size, the gap in r²SCAN is typically 20 to 40% too narrow, by our tests, and can be under half the real one."]}, "run_times": {"this_property": ["r²SCAN single point with band energies, 6 runs (22 atoms, 24 k-points): from 9 s (bands at 32 k-points) to 59 s (bands at 320 k-points) on 16 vCPUs (Intel Xeon), summing to 4.3 min.", "r²SCAN single point with band energies (22 atoms, 24 k-points, bands at 2 k-points): 27 s on 4 vCPUs (Intel Xeon).", "BoltzTraP2, band interpolation and Boltzmann transport (22 atoms, 6 bands, 669 irreducible k-points): 11 s on 4 vCPUs (AMD EPYC).", "Together these used 71 vCPU-minutes."]}}